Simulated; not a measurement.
{"formula": "HfNi6Ga6", "space_group": "Immm", "property": "Bader charges", "method": {"name": "r²SCAN, with Bader's analysis of the density", "program": "our DFT code", "known_error": "In our tests on over 100 crystals, our DFT code's and VASP's mean charges of an element differed by 0.01 e in the median, and by about 0.3 e at most, in perchlorates, where our DFT code's match a calculation with all the electrons."}, "notes": ["Sites are numbered by element in the order of the structure's list, and are given only where an element's atoms differ by 0.05 e or more.", "A Bader charge is not an oxidation state: in a salt it's usually smaller, and in an alloy it also counts how the atoms share the space.", "Our own script averages the atoms' charges, and gives any maximum of the density on a bond between two like atoms of a non-metal or metalloid to those atoms.", "Electrons between the atoms, as in an electride, count as an atom's unless the density has a maximum there.", "The values leave out spin–orbit coupling."], "caution": "The crystal's structure or ground state is in some doubt; see the notes after the results.", "structure": {"cell": {"a": 4.924, "b": 8.066, "c": 8.494}, "sites": [["Hf", "2a", 0, 0, 0], ["Ni", "4h", 0, 0.262, 0.5], ["Ni", "8k", 0.25, 0.25, 0.25], ["Ga", "4g", 0, 0.3395, 0], ["Ga", "4i", 0, 0, 0.3424], ["Ga", "4j", 0.5, 0, 0.1794]], "relaxed_in": "r²SCAN", "starting_structure": "a guess, made by putting other elements into another crystal's structure, and relaxing or resizing it with learned potentials"}, "values": {"mean_charges_e": {"Hf": 1.64, "Ni": -0.38, "Ga": 0.1}, "charges_of_unlike_sites_e": {"Ga1": 0.05, "Ga2": 0.21, "Ga3": 0.05}, "mean_basin_volumes_Å3": {"Hf": 14.0, "Ni": 12.2, "Ga": 13.6}}, "ground_state": {"method": "r²SCAN", "program": "our DFT code", "energy_above_hull_meV_per_atom": 40, "magnetic_order": "ferromagnetic", "kind_of_order_is_decided_in_this_method": false}, "notes_on_the_results": {"notes": ["The remaining notes are on the crystal's structure and ground state.", "The magnetic order is undecided, since the lowest states are too close to rank with confidence. DFT often gives a metal weak moments that the real one lacks, so this one's may not be real."]}, "run_times": {"this_property": ["Our DFT code, r²SCAN single point with Bader charges (13 atoms, 540 k-points, spin-polarised): 51 s on 16 vCPUs (AMD EPYC)."]}}